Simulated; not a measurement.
{"material": "P4₂/nmc ZrO₂(100) on P4₂/mnm CoF₂(100)", "family": "junctions of semiconductors and insulators", "design": {"substrate": "CoF2", "film": "ZrO2 P4_2/nmc", "fit": 1}, "method": "One abrupt interface between two stoichiometric slabs in vacuum, at 0 K, with the film strained to the substrate. Indices are on the axes of each space group's standard setting. Each crystal was relaxed beforehand in r²SCAN+rVV10 in VASP. The learned potential PET-MAD ranked its faces and endings, and with D3 chose the arrangement, and but for magnetic metals and some other magnets set the film's thinning and inner displacements and each slab's far face, which DFT holds as they are. r²SCAN+rVV10 in our DFT code (PAW, 480 eV, dipole correction) relaxed up to 6 Å on each side of the interface, and the same atoms of each slab alone, for up to three pairs of endings. The values are those of the pair with the highest work of separation less the cost of its two cuts, which is the potential's less what the bare slabs gain in DFT. Band edges are those of the unstrained bulk crystals in HSE06, plus any spin–orbit shift from r²SCAN in VASP, lined up by the atoms' potentials in each slab's middle, and followed to the interface along any field there.", "check_against_measurements": {"summary": "The valence offsets were compared with published measurements on 103 pairs, whatever face was measured, and the conduction offsets on 40, many of them derived from measured gaps. They were 0.91 and 0.93 eV off (root mean square). Half of the valence offsets were within 0.38 eV, but 19 missed by over 1 eV, and the worst by 3.9 eV. Sorted afterwards, those with a face that is said to be made neutral by a partly filled plane, or with a warning of a field, did no better than predicting no change, and those with a gap of over 6 eV were about 1.2 eV off. The work and the dipole are unchecked. About a fifth of the library was added after this comparison: most of its magnets, ordered alloys and semimetals, every crystal of over 24 atoms, and those with Pr, Nd or a noble gas.", "properties": {"valence offset": {"bar": "missed, with a mean error in a change of 0.92 eV, against a bar of 0.35 and 1.76 for predicting no change", "least_change_taken_as_resolved": "0.95 eV"}, "conduction offset": {"bar": "missed, with a mean error in a change of 0.70 eV, against a bar of 0.35 and 1.42 for predicting no change", "least_change_taken_as_resolved": "0.95 eV"}}}, "warnings": ["HSE06 can miss a magnet's gap by over 1 eV. It makes those of iron(III)'s and chromium(III)'s oxides too wide, and those of manganese(II)'s compounds too narrow.", "Nothing tests how far the two crystals would react in time, or whether this interface could be grown. Other faces, endings or oxygen contents can give very different values."], "caution": "Some of these results are doubtful; see the notes after them.", "substrate": {"formula": "CoF2", "space_group": "P4_2/mnm", "lattice_lengths_A": [4.632, 4.632, 3.179], "face": "(100)", "cells_in_the_ending": 1, "outer_planes_before_relaxing": "F, Co at 0.9 Å, F at 1.8 Å, F at 2.3 Å", "on_the_relaxed_bare_face": "each element's outermost atom lies at a depth of 0.0 Å for F and 1.0 Å for Co", "space_group_note": "The group is that without the spins. The cell was relaxed in a magnetic order of lower symmetry.", "hse06_gap_eV": 4.97, "r2scan_rvv10_gap_without_spin_orbit_coupling_eV": 1.71, "spin_orbit_coupling_included": false, "bare_ionisation_energy_eV": 8.06, "bare_electron_affinity_eV": 3.1}, "film": {"formula": "ZrO2", "space_group": "P4_2/nmc", "lattice_lengths_A": [3.596, 3.596, 5.201], "face": "(100)", "cells_in_the_ending": 1, "outer_planes_before_relaxing": "ZrO₂, ZrO₂ at 1.8 Å", "on_the_relaxed_bare_face": "each element's outermost atom lies at a depth of 0.0 Å for O and 0.3 Å for Zr", "note": "The lattice lengths are the unstrained crystal's, and the bare levels the strained film's.", "hse06_gap_eV": 5.69, "r2scan_rvv10_gap_without_spin_orbit_coupling_eV": 4.58, "spin_orbit_coupling_included": true, "bare_ionisation_energy_eV": 6.88, "bare_electron_affinity_eV": 1.19}, "fit": "3 cells of ZrO₂(100) on 4 of CoF₂(100), with [011] along [001], in 58.9 Å² and 195 atoms; the film is strained by +4.7% and +0.3% in the plane and −2.0% along its normal", "values": {"valence_offset_eV": -0.23, "conduction_offset_eV": 0.49, "work_of_separation_J_per_m2": 1.37, "shortest_distance_across_A": 1.83, "interface_dipole_eV": -1.41, "alignment": "straddling (type I), with the lower conduction edge in CoF₂ and the higher valence edge in CoF₂"}, "standard_errors": {}, "definitions": {"valence_offset_eV": "The film's valence edge less the substrate's.", "conduction_offset_eV": "The film's conduction edge less the substrate's.", "work_of_separation_J_per_m2": "The energy to part the interface into two relaxed slabs, with the film still strained.", "shortest_distance_across_A": "The shortest distance between an atom of the substrate and one of the film.", "interface_dipole_eV": "How far joining raises the film's levels against the substrate's, from where a common vacuum level puts them."}, "search": ["the learned potential PET-MAD, with D3's dispersion, relaxed 32 placings, and has a work of separation of 1.45 J/m² for this one", "CoF₂ ends, before relaxing and in one cell of its face, in F, Co at 0.9 Å, F at 1.8 Å, F at 2.3 Å", "ZrO₂ ends, before relaxing and in one cell of its face, in ZrO₂, ZrO₂ at 1.8 Å", "the potential has no spin, and was given Zn in place of Co"], "other_endings": [], "bonding": "shortest distance across 1.83 Å (O–Co, the film's atom first); contacts within 1.17 times their covalent radii and 0.7 Å of both atoms' shortest: O–Co 5.1 per nm² at 1.83–2.00 Å, Zr–F 6.8 per nm² at 2.11–2.25 Å", "magnetism": ["bulk CoF₂ is antiferromagnetic, with 2.7 µB on Co, which came lowest from 7 collinear starts in VASP's r²SCAN before it was relaxed; longer and non-collinear orders weren't tried, and the real crystal's may differ", "in our DFT code's spheres, which differ from VASP's, its magnetic atoms nearest the interface have 2.4 to 2.6 µB on Co, against 2.5 µB on Co at the bare face; inside the slab they have 2.6 µB on Co", "CoF₂'s cells are counted as magnetic ones, and its slab's moments needn't cancel", "with spins started as in the bulk, the joined cell has 0.0 µB, and its parts 0.0"], "moments_of_the_structures_atoms_bohr_magnetons": [-0.09, -2.53, -0.01, 0.02, 2.58, 0.02, -0.02, -2.58, -0.02, 0.02, 2.58, 0.02, -0.02, -2.58, -0.02, 0.02, 2.58, 0.02, -0.02, -2.53, -0.0, -0.0, 2.42, 0.06, -0.09, -2.53, -0.01, 0.02, 2.58, 0.02, -0.02, -2.58, -0.02, 0.02, 2.58, 0.02, -0.02, -2.58, -0.02, 0.02, 2.58, 0.02, 0.0, -2.55, -0.03, 0.03, 2.49, 0.06, -0.09, -2.53, -0.01, 0.02, 2.58, 0.02, -0.02, -2.58, -0.02, 0.02, 2.58, 0.02, -0.02, -2.58, -0.02, 0.02, 2.58, 0.03, -0.03, -2.58, -0.04, 0.03, 2.52, 0.06, -0.09, -2.53, -0.01, 0.02, 2.58, 0.02, -0.02, -2.58, -0.02, 0.02, 2.58, 0.02, -0.02, -2.58, -0.02, 0.02, 2.58, 0.02, -0.02, -2.56, -0.1, 0.04, 2.58, 0.04, -0.0, 0.0, -0.0, 0.0, 0.0, 0.0, -0.0, -0.0, 0.0, 0.0, -0.0, 0.0, -0.0, 0.0, -0.0, -0.0, 0.0, 0.0, 0.0, 0.0, 0.0, 0.0, 0.0, 0.0, 0.0, 0.0, 0.0, 0.0, 0.0, 0.01, 0.0, 0.01, 0.0, 0.0, -0.0, -0.0, 0.0, 0.0, 0.0, -0.0, -0.0, 0.0, 0.0, 0.0, -0.0, 0.0, 0.0, 0.0, 0.0, 0.0, 0.0, -0.0, 0.0, 0.0, 0.0, 0.0, 0.0, 0.0, 0.0, 0.0, 0.0, 0.0, 0.0, 0.0, 0.01, 0.05, -0.0, -0.0, -0.0, 0.0, 0.0, 0.0, -0.0, 0.0, 0.0, -0.0, -0.0, -0.0, -0.0, 0.0, 0.0, -0.0, 0.0, 0.0, 0.0, 0.0, 0.0, 0.0, 0.0, 0.0, -0.0, 0.0, 0.0, 0.0, 0.0, 0.0, 0.0, 0.06, 0.07], "structure": {"cell_A": [[6.358, 0.0, 0.0], [0.0, 9.263, 0.0], [0.0, 0.0, 50.4]], "symbols": "F Co F F Co F F Co F F Co F F Co F F Co F F Co F F Co F F Co F F Co F F Co F F Co F F Co F F Co F F Co F F Co F F Co F F Co F F Co F F Co F F Co F F Co F F Co F F Co F F Co F F Co F F Co F F Co F F Co F F Co F F Co F F Co F Zr O O Zr O O Zr O O Zr O O Zr O O Zr O O Zr O O Zr O O Zr O O Zr O O Zr O O Zr O O Zr O O Zr O O Zr O O Zr O O Zr O O Zr O O Zr O O Zr O O Zr O O Zr O O Zr O O Zr O O Zr O O Zr O O Zr O O Zr O O Zr O O Zr O O Zr O O Zr O O Zr O O", "substrate_atoms": 96, "positions_from_the_learned_potential_A": [[6.36, 1.7, 6.56], [1.59, 2.27, 7.52], [6.36, 3.33, 8.39], [1.59, 0.96, 9.01], [6.36, 4.63, 9.89], [1.59, 3.7, 10.79], [0.0, 1.39, 11.33], [1.59, 2.32, 12.23], [0.0, 3.23, 13.14], [1.59, 0.91, 13.64], [0.0, 4.63, 14.55], [1.59, 3.72, 15.46], [0.0, 1.41, 15.96], [1.59, 2.32, 16.87], [0.0, 3.23, 17.78], [1.59, 0.91, 18.27], [0.0, 4.63, 19.18], [1.57, 3.7, 20.11], [6.31, 1.31, 20.69], [1.56, 2.3, 21.51], [6.25, 3.23, 22.32], [1.48, 1.27, 23.14], [6.02, 8.71, 24.12], [1.15, 4.14, 24.46], [6.36, 6.33, 6.56], [1.59, 6.9, 7.52], [6.36, 7.96, 8.39], [1.59, 5.59, 9.01], [6.36, 0.0, 9.89], [1.59, 8.34, 10.79], [0.0, 6.02, 11.33], [1.59, 6.95, 12.23], [0.0, 7.86, 13.14], [1.59, 5.54, 13.64], [0.0, 9.26, 14.55], [1.59, 8.35, 15.46], [0.0, 6.04, 15.96], [1.59, 6.95, 16.87], [0.0, 7.86, 17.78], [1.59, 5.54, 18.27], [0.0, 0.0, 19.18], [1.57, 8.34, 20.08], [0.04, 5.83, 20.93], [1.81, 7.28, 21.66], [6.34, 7.78, 22.49], [1.97, 5.89, 23.0], [0.26, 5.0, 22.9], [1.86, 8.4, 24.31], [3.18, 1.7, 6.56], [4.77, 2.27, 7.52], [3.18, 3.33, 8.39], [4.77, 0.96, 9.01], [3.18, 4.63, 9.89], [4.77, 3.7, 10.79], [3.18, 1.39, 11.33], [4.77, 2.32, 12.23], [3.18, 3.23, 13.14], [4.77, 0.91, 13.64], [3.18, 4.63, 14.55], [4.77, 3.72, 15.46], [3.18, 1.41, 15.96], [4.77, 2.32, 16.87], [3.18, 3.23, 17.78], [4.77, 0.91, 18.27], [3.18, 4.63, 19.18], [4.76, 3.69, 20.11], [3.15, 1.35, 20.68], [4.69, 2.24, 21.58], [3.16, 3.34, 22.46], [4.75, 0.92, 23.23], [2.99, 0.91, 24.24], [3.83, 2.7, 24.84], [3.18, 6.33, 6.56], [4.77, 6.9, 7.52], [3.18, 7.96, 8.39], [4.77, 5.59, 9.01], [3.18, 0.0, 9.89], [4.77, 8.34, 10.79], [3.18, 6.02, 11.33], [4.77, 6.95, 12.23], [3.18, 7.86, 13.14], [4.77, 5.54, 13.64], [3.18, 9.26, 14.55], [4.77, 8.35, 15.46], [3.18, 6.04, 15.96], [4.77, 6.95, 16.87], [3.18, 7.86, 17.78], [4.77, 5.54, 18.27], [3.18, 0.0, 19.18], [4.81, 8.27, 19.99], [3.17, 6.04, 20.61], [4.74, 6.94, 21.47], [3.42, 8.14, 22.24], [4.78, 5.52, 23.12], [3.31, 4.56, 24.17], [4.33, 7.57, 24.77], [5.18, 1.97, 43.53], [5.45, 4.03, 43.77], [0.86, 2.19, 43.84], [4.11, 4.9, 42.23], [3.94, 2.77, 42.04], [5.89, 0.98, 41.98], [5.32, 1.82, 40.16], [5.61, 3.83, 40.16], [1.24, 2.08, 40.29], [4.23, 4.66, 38.49], [3.98, 2.59, 38.49], [6.13, 1.06, 38.49], [5.3, 1.7, 36.73], [5.55, 3.77, 36.73], [1.28, 2.22, 36.73], [4.23, 4.66, 34.96], [3.98, 2.59, 34.97], [6.13, 1.06, 34.96], [5.3, 1.7, 33.2], [5.55, 3.77, 33.2], [1.28, 2.22, 33.2], [4.23, 4.66, 31.44], [3.98, 2.59, 31.44], [6.13, 1.06, 31.44], [5.25, 1.74, 29.75], [5.53, 3.75, 29.76], [1.29, 2.17, 29.64], [4.13, 4.84, 27.74], [3.94, 2.61, 27.86], [5.93, 0.88, 28.07], [5.27, 1.9, 26.38], [5.37, 4.05, 26.24], [0.98, 2.49, 26.55], [0.94, 5.06, 43.53], [1.21, 7.12, 43.77], [2.98, 5.28, 43.84], [6.23, 7.98, 42.23], [6.06, 5.86, 42.04], [1.65, 4.07, 41.98], [1.08, 4.91, 40.16], [1.37, 6.91, 40.16], [3.36, 5.17, 40.29], [6.35, 7.75, 38.49], [6.1, 5.68, 38.49], [1.89, 4.15, 38.49], [1.06, 4.78, 36.73], [1.31, 6.86, 36.73], [3.4, 5.31, 36.73], [6.35, 7.75, 34.96], [6.1, 5.68, 34.97], [1.89, 4.15, 34.96], [1.06, 4.78, 33.2], [1.31, 6.86, 33.2], [3.4, 5.31, 33.2], [6.35, 7.75, 31.44], [6.1, 5.68, 31.44], [1.89, 4.15, 31.44], [0.95, 4.86, 29.76], [1.42, 6.81, 29.93], [3.66, 5.5, 29.67], [6.11, 7.99, 27.62], [6.08, 5.71, 28.07], [2.03, 4.42, 28.08], [0.9, 4.78, 26.48], [0.85, 6.85, 26.14], [3.02, 5.42, 25.93], [3.06, 8.15, 43.53], [3.33, 0.94, 43.77], [5.1, 8.36, 43.84], [1.99, 1.81, 42.23], [1.82, 8.94, 42.04], [3.77, 7.15, 41.98], [3.2, 8.0, 40.16], [3.49, 0.74, 40.16], [5.48, 8.25, 40.29], [2.11, 1.58, 38.49], [1.86, 8.76, 38.49], [4.01, 7.24, 38.49], [3.18, 7.87, 36.73], [3.43, 0.69, 36.73], [5.52, 8.4, 36.73], [2.11, 1.58, 34.96], [1.86, 8.76, 34.97], [4.01, 7.24, 34.96], [3.18, 7.87, 33.2], [3.43, 0.69, 33.2], [5.52, 8.4, 33.2], [2.11, 1.58, 31.44], [1.86, 8.76, 31.44], [4.01, 7.24, 31.44], [3.23, 7.77, 29.67], [3.44, 0.64, 29.66], [5.51, 8.17, 29.62], [2.1, 1.45, 27.86], [1.77, 8.61, 27.89], [4.02, 7.25, 27.65], [2.73, 7.68, 26.09], [3.32, 0.55, 26.17], [6.01, 0.02, 25.86]], "relaxed_positions_A": [[6.36, 1.7, 6.56], [1.59, 2.27, 7.52], [6.36, 3.33, 8.39], [1.59, 0.96, 9.01], [6.36, 4.63, 9.89], [1.59, 3.7, 10.79], [0.0, 1.39, 11.33], [1.59, 2.32, 12.23], [0.0, 3.23, 13.14], [1.59, 0.91, 13.64], [0.0, 4.63, 14.55], [1.59, 3.72, 15.46], [0.0, 1.41, 15.96], [1.59, 2.32, 16.87], [0.0, 3.23, 17.78], [1.59, 0.91, 18.27], [0.0, 4.63, 19.18], [1.58, 3.7, 20.07], [6.35, 1.32, 20.67], [1.59, 2.32, 21.51], [6.27, 3.26, 22.26], [1.57, 1.41, 23.2], [6.06, 8.64, 24.17], [1.2, 4.07, 24.49], [6.36, 6.33, 6.56], [1.59, 6.9, 7.52], [6.36, 7.96, 8.39], [1.59, 5.59, 9.01], [6.36, 0.0, 9.89], [1.59, 8.34, 10.79], [0.0, 6.02, 11.33], [1.59, 6.95, 12.23], [0.0, 7.86, 13.14], [1.59, 5.54, 13.64], [0.0, 9.26, 14.55], [1.59, 8.35, 15.46], [0.0, 6.04, 15.96], [1.59, 6.95, 16.87], [0.0, 7.86, 17.78], [1.59, 5.54, 18.27], [0.0, 0.0, 19.18], [1.56, 8.3, 19.99], [0.06, 5.83, 20.91], [1.71, 7.12, 21.53], [6.33, 7.86, 22.4], [1.97, 5.86, 23.02], [0.27, 4.96, 23.02], [1.8, 8.43, 24.3], [3.18, 1.7, 6.56], [4.77, 2.27, 7.52], [3.18, 3.33, 8.39], [4.77, 0.96, 9.01], [3.18, 4.63, 9.89], [4.77, 3.7, 10.79], [3.18, 1.39, 11.33], [4.77, 2.32, 12.23], [3.18, 3.23, 13.14], [4.77, 0.91, 13.64], [3.18, 4.63, 14.55], [4.77, 3.72, 15.46], [3.18, 1.41, 15.96], [4.77, 2.32, 16.87], [3.18, 3.23, 17.78], [4.77, 0.91, 18.27], [3.18, 4.63, 19.18], [4.76, 3.67, 20.07], [3.16, 1.36, 20.65], [4.72, 2.24, 21.56], [3.21, 3.39, 22.38], [4.81, 0.88, 23.13], [3.09, 0.75, 24.19], [3.88, 2.63, 24.76], [3.18, 6.33, 6.56], [4.77, 6.9, 7.52], [3.18, 7.96, 8.39], [4.77, 5.59, 9.01], [3.18, 0.0, 9.89], [4.77, 8.34, 10.79], [3.18, 6.02, 11.33], [4.77, 6.95, 12.23], [3.18, 7.86, 13.14], [4.77, 5.54, 13.64], [3.18, 9.26, 14.55], [4.77, 8.35, 15.46], [3.18, 6.04, 15.96], [4.77, 6.95, 16.87], [3.18, 7.86, 17.78], [4.77, 5.54, 18.27], [3.18, 0.0, 19.18], [4.8, 8.27, 19.99], [3.21, 6.04, 20.57], [4.73, 6.98, 21.52], [3.27, 8.13, 22.13], [4.79, 5.55, 23.07], [3.37, 4.52, 24.19], [4.26, 7.66, 24.68], [5.18, 1.97, 43.54], [5.44, 4.03, 43.78], [0.86, 2.19, 43.85], [4.11, 4.9, 42.24], [3.93, 2.77, 42.05], [5.89, 0.98, 41.99], [5.31, 1.82, 40.17], [5.61, 3.83, 40.17], [1.24, 2.08, 40.3], [4.23, 4.66, 38.5], [3.98, 2.59, 38.5], [6.12, 1.06, 38.5], [5.29, 1.69, 36.73], [5.54, 3.77, 36.73], [1.28, 2.22, 36.73], [4.23, 4.66, 34.97], [3.98, 2.59, 34.97], [6.12, 1.06, 34.97], [5.29, 1.69, 33.21], [5.54, 3.77, 33.21], [1.28, 2.22, 33.21], [4.23, 4.66, 31.45], [3.98, 2.59, 31.45], [6.12, 1.06, 31.45], [5.25, 1.75, 29.77], [5.52, 3.75, 29.76], [1.29, 2.19, 29.64], [4.12, 4.86, 27.74], [3.93, 2.63, 27.86], [5.91, 0.87, 28.08], [5.26, 1.9, 26.38], [5.34, 4.08, 26.19], [0.95, 2.51, 26.61], [0.94, 5.06, 43.54], [1.2, 7.12, 43.78], [2.98, 5.28, 43.85], [6.23, 7.98, 42.24], [6.05, 5.86, 42.05], [1.65, 4.07, 41.99], [1.08, 4.91, 40.17], [1.37, 6.91, 40.17], [3.36, 5.17, 40.3], [6.35, 7.75, 38.5], [6.09, 5.68, 38.5], [1.89, 4.15, 38.5], [1.06, 4.78, 36.73], [1.31, 6.86, 36.73], [3.4, 5.31, 36.73], [6.35, 7.75, 34.97], [6.09, 5.68, 34.97], [1.89, 4.15, 34.97], [1.06, 4.78, 33.21], [1.31, 6.86, 33.21], [3.4, 5.31, 33.21], [6.35, 7.75, 31.45], [6.09, 5.68, 31.45], [1.89, 4.15, 31.45], [0.94, 4.85, 29.78], [1.41, 6.82, 29.91], [3.66, 5.52, 29.66], [6.11, 7.99, 27.66], [6.08, 5.7, 28.07], [2.03, 4.43, 28.09], [0.89, 4.78, 26.5], [0.82, 6.87, 26.13], [3.01, 5.45, 25.93], [3.06, 8.15, 43.54], [3.32, 0.94, 43.78], [5.1, 8.36, 43.85], [1.99, 1.81, 42.24], [1.81, 8.94, 42.05], [3.77, 7.15, 41.99], [3.2, 8.0, 40.17], [3.49, 0.74, 40.17], [5.48, 8.25, 40.3], [2.11, 1.58, 38.5], [1.86, 8.76, 38.5], [4.01, 7.24, 38.5], [3.17, 7.87, 36.73], [3.42, 0.69, 36.73], [5.52, 8.4, 36.73], [2.11, 1.58, 34.97], [1.86, 8.76, 34.97], [4.01, 7.24, 34.97], [3.17, 7.87, 33.21], [3.42, 0.69, 33.21], [5.52, 8.4, 33.21], [2.11, 1.58, 31.45], [1.86, 8.76, 31.45], [4.01, 7.24, 31.45], [3.22, 7.77, 29.69], [3.43, 0.65, 29.65], [5.49, 8.16, 29.63], [2.11, 1.46, 27.88], [1.77, 8.62, 27.88], [4.02, 7.25, 27.63], [2.71, 7.7, 26.11], [3.3, 0.55, 26.17], [5.98, 0.01, 25.89]], "largest_force_eV_per_A": 0.068}, "notes_on_the_results": {"warnings": ["CoF₂'s d shells can be filled in several ways of nearly equal energy, and no lower one was sought, in the bulk or in a slab. Its gap and the work are less sure for that.", "The joined cell has rearranged, moving an atom of F in CoF₂ by 1.4 Å, and another search could end elsewhere.", "The crystals have begun to react or mix, and the values include that. These atoms have lost at least half of their shortest bonds to their own crystal, and are bonded to the other: 1 F of CoF₂ (from Co to Zr)."]}, "run_times": ["structure search with the learned potential PET-MAD and D3 (195 atoms): 667 s on 16 vCPUs (AMD EPYC).", "r²SCAN+rVV10 potentials and edges of a bulk crystal in our DFT code, 2 runs (6 atoms): 4 to 6 s each on 16 vCPUs (AMD EPYC).", "HSE06 band edges of a bulk crystal in our DFT code, 2 runs (6 atoms): 6 to 8 s each on 16 vCPUs (AMD EPYC).", "r²SCAN+rVV10 relaxation of a slab in our DFT code, 4 runs (96 to 195 atoms): 124 to 4,002 s each on 16 vCPUs (AMD EPYC, Intel Xeon).", "r²SCAN+rVV10 single point of a slab in our DFT code, 3 runs (96 to 195 atoms): 43 to 919 s each on 16 vCPUs (AMD EPYC, Intel Xeon)."]}